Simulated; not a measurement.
{"series": "Thermal ALD on Mo₃Si(110) with SiH4", "what_changes": "the metal's precursor", "about": "These values are gathered from the members' own records, and the series may have further members that aren't given here. A pair of members is compared in the methods that have both. The methods disagree on it if two put it in opposite orders, each by more than any stated margin, and it's otherwise too close to tell if one is within that margin. Signs are counted likewise. A percentage is null where the mean size is within the margin. Agreement between methods doesn't show that they're right.", "quantities": [{"quantity": "the lowest temperature at which the precursor by itself goes on depositing its metal, or a carbide, nitride, oxide or phosphide of it, in K", "methods_and_checks": ["Our own mean-field simulations of thermal ALD on one face of the film, every 25 °C from 50 to 650 °C, with rate constants from plane-wave DFT: rev-vdW-DF2's structures and vibrations, and each functional's single points. Doses are 10 Pa of the precursor for 2 s and 100 Pa of each co-reactant for 10 s. optB88-vdW is close kin to rev-vdW-DF2, and RPBE has no dispersion, which can give a molecule a false barrier to landing. The model has only the film's own surface and buries free carbon only where a quantity says so, so it can miss the decomposition that ends a real window. It assumes that by-products never return, so that an uphill cycle can run, that a dose of Si or B limits itself, and that just one layer of a compound film can react in a cycle, and mixes freely. It also assumes that H and a co-reactant's own species don't crowd the precursor's, though in DFT's layers they do. Many windows rest on that, so a note gives rev-vdW-DF2's value with shared crowding where it differs. Each cycle has its own list of steps, whose choice can change a carbon-bearing precursor's growth hundreds of times, and decide whether there is any. A full layer can jam, since a step's products need their whole size in it, which can give a false lack of growth. Growth can be very sensitive to those sizes: making one residue 7% smaller cut one cycle's a hundredfold, and giving fragments that differ only in H their own sizes, in place of one, moved some onsets by over 200 K, in several functionals alike. Growth counts as the film's where it's near its composition, the precursor doesn't go on depositing with its residues, and no one foreign solid stays favoured, with over one atom a nm² of its foreign elements on the face, through all the doses (in unlimited growth, the precursor's) of the last cycle, or of most of the last ones where they swing. One usually is after some dose, so a real film may be impure. Growth doesn't count as self-limited where a longer dose of the precursor, or of a co-reactant with Al or Zn, was found to raise the deposit steeply, to several layers. All four functionals put every checked deposition from a halide, a carbonyl or RuO4 too far uphill, by about half of its enthalpy's mean size, so a lack of growth, or etching, may be false even where they agree. This model missed our pass mark against published processes (70% of each outcome right, and temperatures within 50 K, better than guessing their median and 75% in order). So did an earlier version, whose cases guided its changes. It ran at its own doses, on flat faces, and is fitted to no case, but wasn't built blind to any. Growth counted, self-limited or not, at any temperature that the paper tried, unless one foreign solid stayed favoured. The figures are rev-vdW-DF2's. Its new cases are too few for a pass. Of 6 processes that grew the metal, it grew it in 3, but all of those are just old cases with one more dose. In 6 that grew an oxide or a nitride, it grew no metal, but nothing else either. For 7 precursors, its temperatures of decomposition were a mean 219 K from the published ones (42% of the absolute temperature; +162 K with its sign), or 120 K (23%; +40 K) if their carbon can become graphite, against 85 K for guessing their median. Many of the published ones are only upper bounds, and one is disputed. On the old cases, which are no test of the changes, it grew the metal in 19 of the 24 that did (RPBE in 4, and rev-vdW-DF2 in 2 if every adsorbate crowds every other), and wrongly in 3 of the 11 that didn't. It was off by 78 K (16%; +58 K) in 18 lowest reported temperatures of growth, against 47 K for guessing, and by 267 K (50%; +255 K) in 8 of decomposition, or 126 K (24%; +37 K) with graphite, against 86 K. Temperatures outside 50 to 650 °C count as those ends, and without graphite 9 of the 15 precursors didn't decompose below 650 °C. Most of the processes that grew the metal burn the ligands of Ru, Rh or Ir, and none confirms the model's growth from a chloride, or of a silicide or an aluminide. The model also missed our pass mark on published processes for Co, Cu, Ni, Pt, W and four nitrides, with no silicide or aluminide among them. They were listed beforehand, but the model was then changed after runs on closely related cycles, and a few weren't calculated. In rev-vdW-DF2 it grew the metal in 13 of 15 that did (7 if every adsorbate crowds every other, and 4 in RPBE), though two of those were only a Cu precursor's own decomposition. The count stayed at 13 until more of nitrogen's steps were added, which made it 14, but that came after these results had been seen, so the gain is no test. It grew the metal in just 2 of 12 more that had been set aside as poorer tests. It grew a conducting nitride in 2 of 10 that did, and only from 450 °C. Of 28 that gave an oxide, another nitride or nothing, it wrongly grew the conductor in 11 (4 with that crowding), and nothing in 14. With O₂ or O₃ as the only co-reactant, all 12 processes of Co, Cu, Ni and W really gave oxides, but it gave the metal in 7. It was off by a mean 122 K (23% of the absolute temperature; +89 K with its sign) in 11 lowest reported temperatures of growth, most of all on the nitrides, against 79 K for guessing their median. In 11 temperatures of decomposition, many only bounds and none on Cu or Ni, it was off by 264 K (51%; +264 K), or 135 K (26%; +84 K) with graphite, against 66 K. Those figures count as 650 °C the 2 that didn't grow below that, and the 7 that didn't decompose (1 with graphite)."], "members": [{"member": "Mo((CH3)3CN)2(N(CH3)2)2", "note": "No temperature can be given in RPBE. With shared crowding, 523 K. Any metal from the precursor by itself grows at this compound face's rates, though it would soon cover the face, so such growth may be false. The precursor's carbon has no sink in the model's main runs, so any that stays shuts the face, and limits the growth by assumption. A lack of deposition by the precursor alone, or a window's upper end, is therefore no sign that it's stable. In the other limit, if its carbon can also become graphite with no barrier, which may be too easy, the precursor alone first goes on depositing at 250 °C in rev-vdW-DF2. Only bare C atoms and chains become graphite, so any other fragments can jam the face, and delay that by over 100 K. Near or below the simulated amounts of N*, DFT's layers rebuild the face or react, so their saturation is unsure, and a real face may go on reacting.", "rev-vdW-DF2": 548.0, "r²SCAN+rVV10": 623.0, "optB88-vdW": 573.0}, {"member": "Mo(C6H6)2", "note": "No temperature can be given in rev-vdW-DF2, r²SCAN+rVV10, optB88-vdW and RPBE. The precursor's carbon has no sink in the model's main runs, so any that stays shuts the face, and limits the growth by assumption. A lack of deposition by the precursor alone, or a window's upper end, is therefore no sign that it's stable. In the other limit, if its carbon can also become graphite with no barrier, which may be too easy, the precursor alone first goes on depositing at 300 °C in rev-vdW-DF2. Only bare C atoms and chains become graphite, so any other fragments can jam the face, and delay that by over 100 K."}, {"member": "Mo(CO)6", "note": "No temperature can be given in rev-vdW-DF2, r²SCAN+rVV10 and RPBE. Any metal from the precursor by itself grows at this compound face's rates, though it would soon cover the face, so such growth may be false. The precursor's carbon has no sink in the model's main runs, so any that stays shuts the face, and limits the growth by assumption. A lack of deposition by the precursor alone, or a window's upper end, is therefore no sign that it's stable. In the other limit, if its carbon can also become graphite with no barrier, which may be too easy, the precursor alone still stops up to 650 °C in rev-vdW-DF2. Other residues, or fragments that don't reach bare C, can still shut the face, so that is no sign of stability either.", "optB88-vdW": 873.0}, {"member": "Mo(N(CH3)2)4", "note": "No temperature can be given in RPBE. Any metal from the precursor by itself grows at this compound face's rates, though it would soon cover the face, so such growth may be false. The precursor's carbon has no sink in the model's main runs, so any that stays shuts the face, and limits the growth by assumption. A lack of deposition by the precursor alone, or a window's upper end, is therefore no sign that it's stable. In the other limit, if its carbon can also become graphite with no barrier, which may be too easy, the precursor alone first goes on depositing at 100 °C in rev-vdW-DF2. Only bare C atoms and chains become graphite, so any other fragments can jam the face, and delay that by over 100 K.", "rev-vdW-DF2": 398.0, "r²SCAN+rVV10": 473.0, "optB88-vdW": 448.0}, {"member": "Mo(PF3)6", "note": "None up to 923 K in rev-vdW-DF2, r²SCAN+rVV10, optB88-vdW and RPBE."}, {"member": "MoBr4", "note": "None up to 923 K in r²SCAN+rVV10 and RPBE. Any metal from the precursor by itself grows at this compound face's rates, though it would soon cover the face, so such growth may be false. MoBr3 leaves as fast as its vapour pressure in the model allows at 400 °C in r²SCAN+rVV10. That rate is an upper bound, and the pressure can be several powers of ten off, so any etching, onset or end of growth there is unsure.", "rev-vdW-DF2": 648.0, "optB88-vdW": 698.0}, {"member": "MoCl4", "note": "None up to 923 K in rev-vdW-DF2, r²SCAN+rVV10, optB88-vdW and RPBE."}, {"member": "MoCl5", "note": "None up to 923 K in rev-vdW-DF2, r²SCAN+rVV10, optB88-vdW and RPBE."}, {"member": "MoF5", "note": "None up to 923 K in rev-vdW-DF2, r²SCAN+rVV10, optB88-vdW and RPBE. MoF4 leaves as fast as its vapour pressure in the model allows at 100 °C in rev-vdW-DF2; 150 °C in optB88-vdW. That rate is an upper bound, and the pressure can be several powers of ten off, so any etching, onset or end of growth there is unsure. Near or below the simulated amounts of F*, DFT's layers rebuild the face or react, so their saturation is unsure, and a real face may go on reacting."}, {"member": "MoF6", "note": "None up to 923 K in rev-vdW-DF2, r²SCAN+rVV10, optB88-vdW and RPBE. Near or below the simulated amounts of F*, DFT's layers rebuild the face or react, so their saturation is unsure, and a real face may go on reacting."}, {"member": "MoH2Cp2", "note": "No temperature can be given in rev-vdW-DF2, r²SCAN+rVV10 and RPBE. With shared crowding, 773 K. Any metal from the precursor by itself grows at this compound face's rates, though it would soon cover the face, so such growth may be false. The precursor's carbon has no sink in the model's main runs, so any that stays shuts the face, and limits the growth by assumption. A lack of deposition by the precursor alone, or a window's upper end, is therefore no sign that it's stable. In the other limit, if its carbon can also become graphite with no barrier, which may be too easy, the precursor alone first goes on depositing at 500 °C in rev-vdW-DF2. Only bare C atoms and chains become graphite, so any other fragments can jam the face, and delay that by over 100 K.", "optB88-vdW": 873.0}, {"member": "MoI4", "note": "Any metal from the precursor by itself grows at this compound face's rates, though it would soon cover the face, so such growth may be false. MoI3 leaves as fast as its vapour pressure in the model allows at 425 to 450 °C in r²SCAN+rVV10. That rate is an upper bound, and the pressure can be several powers of ten off, so any etching, onset or end of growth there is unsure. In rev-vdW-DF2 MoI4's dose is over 10,000 times its vapour pressure at 50 to 75 °C, so it would probably just condense there. The model doesn't let it, so any growth there may be false.", "rev-vdW-DF2": 423.0, "r²SCAN+rVV10": 498.0, "optB88-vdW": 448.0, "RPBE": 398.0}, {"member": "MoO2Br2", "note": "None up to 923 K in rev-vdW-DF2, r²SCAN+rVV10, optB88-vdW and RPBE. SiO leaves as fast as its vapour pressure in the model allows at 550 °C in rev-vdW-DF2; 425 °C in RPBE. That rate is an upper bound, and the pressure can be several powers of ten off, so any etching, onset or end of growth there is unsure. Near or below the simulated amounts of O*, DFT's layers rebuild the face or react, so their saturation is unsure, and a real face may go on reacting."}, {"member": "MoO2Cl2", "note": "None up to 923 K in rev-vdW-DF2, r²SCAN+rVV10, optB88-vdW and RPBE. SiO leaves as fast as its vapour pressure in the model allows at 550 °C in rev-vdW-DF2; 425 °C in RPBE. That rate is an upper bound, and the pressure can be several powers of ten off, so any etching, onset or end of growth there is unsure. Near or below the simulated amounts of O*, DFT's layers rebuild the face or react, so their saturation is unsure, and a real face may go on reacting."}, {"member": "MoOCl4", "note": "None up to 923 K in rev-vdW-DF2, r²SCAN+rVV10, optB88-vdW and RPBE. Near or below the simulated amounts of O*, DFT's layers rebuild the face or react, so their saturation is unsure, and a real face may go on reacting."}], "agreement": {"margin": 25.0, "all methods but RPBE": {"on_each_member's_sign": {"agree": 4, "disagree": 0}, "on_each_pair's_order": {"agree": 5, "disagree": 0, "too_close_to_tell": 1}}, "all methods": {"on_each_member's_sign": {"agree": 4, "disagree": 0}, "on_each_pair's_order": {"agree": 5, "disagree": 0, "too_close_to_tell": 1}}, "rev-vdW-DF2 against optB88-vdW": {"on_each_member's_sign": {"agree": 4, "disagree": 0}, "on_each_pair's_order": {"agree": 5, "disagree": 0, "too_close_to_tell": 1}, "mean_difference": -37.5, "mean_absolute_difference_as_percent_of_the_mean_size": 6.9, "mean_absolute_difference_in_changes_between_members_as_percent_of_their_mean_size": 11.4}, "r²SCAN+rVV10 against optB88-vdW": {"on_each_member's_sign": {"agree": 3, "disagree": 0}, "on_each_pair's_order": {"agree": 2, "disagree": 0, "too_close_to_tell": 1}, "mean_difference": 41.7, "mean_absolute_difference_as_percent_of_the_mean_size": 8.5, "mean_absolute_difference_in_changes_between_members_as_percent_of_their_mean_size": 20.0}}}, {"quantity": "the lowest temperature at which one dose of the precursor by itself leaves a C atom a nm² in broken ligands, in K", "methods_and_checks": ["Our own mean-field simulations of thermal ALD on one face of the film, every 25 °C from 50 to 650 °C, with rate constants from plane-wave DFT: rev-vdW-DF2's structures and vibrations, and each functional's single points. Doses are 10 Pa of the precursor for 2 s and 100 Pa of each co-reactant for 10 s. optB88-vdW is close kin to rev-vdW-DF2, and RPBE has no dispersion, which can give a molecule a false barrier to landing. The model has only the film's own surface and buries free carbon only where a quantity says so, so it can miss the decomposition that ends a real window. It assumes that by-products never return, so that an uphill cycle can run, that a dose of Si or B limits itself, and that just one layer of a compound film can react in a cycle, and mixes freely. It also assumes that H and a co-reactant's own species don't crowd the precursor's, though in DFT's layers they do. Many windows rest on that, so a note gives rev-vdW-DF2's value with shared crowding where it differs. Each cycle has its own list of steps, whose choice can change a carbon-bearing precursor's growth hundreds of times, and decide whether there is any. A full layer can jam, since a step's products need their whole size in it, which can give a false lack of growth. Growth can be very sensitive to those sizes: making one residue 7% smaller cut one cycle's a hundredfold, and giving fragments that differ only in H their own sizes, in place of one, moved some onsets by over 200 K, in several functionals alike. Growth counts as the film's where it's near its composition, the precursor doesn't go on depositing with its residues, and no one foreign solid stays favoured, with over one atom a nm² of its foreign elements on the face, through all the doses (in unlimited growth, the precursor's) of the last cycle, or of most of the last ones where they swing. One usually is after some dose, so a real film may be impure. Growth doesn't count as self-limited where a longer dose of the precursor, or of a co-reactant with Al or Zn, was found to raise the deposit steeply, to several layers. All four functionals put every checked deposition from a halide, a carbonyl or RuO4 too far uphill, by about half of its enthalpy's mean size, so a lack of growth, or etching, may be false even where they agree. This model missed our pass mark against published processes (70% of each outcome right, and temperatures within 50 K, better than guessing their median and 75% in order). So did an earlier version, whose cases guided its changes. It ran at its own doses, on flat faces, and is fitted to no case, but wasn't built blind to any. Growth counted, self-limited or not, at any temperature that the paper tried, unless one foreign solid stayed favoured. The figures are rev-vdW-DF2's. Its new cases are too few for a pass. Of 6 processes that grew the metal, it grew it in 3, but all of those are just old cases with one more dose. In 6 that grew an oxide or a nitride, it grew no metal, but nothing else either. For 7 precursors, its temperatures of decomposition were a mean 219 K from the published ones (42% of the absolute temperature; +162 K with its sign), or 120 K (23%; +40 K) if their carbon can become graphite, against 85 K for guessing their median. Many of the published ones are only upper bounds, and one is disputed. On the old cases, which are no test of the changes, it grew the metal in 19 of the 24 that did (RPBE in 4, and rev-vdW-DF2 in 2 if every adsorbate crowds every other), and wrongly in 3 of the 11 that didn't. It was off by 78 K (16%; +58 K) in 18 lowest reported temperatures of growth, against 47 K for guessing, and by 267 K (50%; +255 K) in 8 of decomposition, or 126 K (24%; +37 K) with graphite, against 86 K. Temperatures outside 50 to 650 °C count as those ends, and without graphite 9 of the 15 precursors didn't decompose below 650 °C. Most of the processes that grew the metal burn the ligands of Ru, Rh or Ir, and none confirms the model's growth from a chloride, or of a silicide or an aluminide. The model also missed our pass mark on published processes for Co, Cu, Ni, Pt, W and four nitrides, with no silicide or aluminide among them. They were listed beforehand, but the model was then changed after runs on closely related cycles, and a few weren't calculated. In rev-vdW-DF2 it grew the metal in 13 of 15 that did (7 if every adsorbate crowds every other, and 4 in RPBE), though two of those were only a Cu precursor's own decomposition. The count stayed at 13 until more of nitrogen's steps were added, which made it 14, but that came after these results had been seen, so the gain is no test. It grew the metal in just 2 of 12 more that had been set aside as poorer tests. It grew a conducting nitride in 2 of 10 that did, and only from 450 °C. Of 28 that gave an oxide, another nitride or nothing, it wrongly grew the conductor in 11 (4 with that crowding), and nothing in 14. With O₂ or O₃ as the only co-reactant, all 12 processes of Co, Cu, Ni and W really gave oxides, but it gave the metal in 7. It was off by a mean 122 K (23% of the absolute temperature; +89 K with its sign) in 11 lowest reported temperatures of growth, most of all on the nitrides, against 79 K for guessing their median. In 11 temperatures of decomposition, many only bounds and none on Cu or Ni, it was off by 264 K (51%; +264 K), or 135 K (26%; +84 K) with graphite, against 66 K. Those figures count as 650 °C the 2 that didn't grow below that, and the 7 that didn't decompose (1 with graphite)."], "members": [{"member": "Mo((CH3)3CN)2(N(CH3)2)2", "note": "None up to 923 K in RPBE. Perhaps lower in rev-vdW-DF2. Any metal from the precursor by itself grows at this compound face's rates, though it would soon cover the face, so such growth may be false. The precursor's carbon has no sink in the model's main runs, so any that stays shuts the face, and limits the growth by assumption. A lack of deposition by the precursor alone, or a window's upper end, is therefore no sign that it's stable. In the other limit, if its carbon can also become graphite with no barrier, which may be too easy, the precursor alone first goes on depositing at 250 °C in rev-vdW-DF2. Only bare C atoms and chains become graphite, so any other fragments can jam the face, and delay that by over 100 K. Near or below the simulated amounts of N*, DFT's layers rebuild the face or react, so their saturation is unsure, and a real face may go on reacting.", "rev-vdW-DF2": 323.0, "r²SCAN+rVV10": 348.0, "optB88-vdW": 348.0}, {"member": "Mo(C6H6)2", "note": "None up to 923 K in RPBE. Perhaps lower in rev-vdW-DF2, r²SCAN+rVV10 and optB88-vdW. The precursor's carbon has no sink in the model's main runs, so any that stays shuts the face, and limits the growth by assumption. A lack of deposition by the precursor alone, or a window's upper end, is therefore no sign that it's stable. In the other limit, if its carbon can also become graphite with no barrier, which may be too easy, the precursor alone first goes on depositing at 300 °C in rev-vdW-DF2. Only bare C atoms and chains become graphite, so any other fragments can jam the face, and delay that by over 100 K.", "rev-vdW-DF2": 323.0, "r²SCAN+rVV10": 323.0, "optB88-vdW": 323.0}, {"member": "Mo(CO)6", "note": "None up to 923 K in rev-vdW-DF2, r²SCAN+rVV10, optB88-vdW and RPBE. Any metal from the precursor by itself grows at this compound face's rates, though it would soon cover the face, so such growth may be false. The precursor's carbon has no sink in the model's main runs, so any that stays shuts the face, and limits the growth by assumption. A lack of deposition by the precursor alone, or a window's upper end, is therefore no sign that it's stable. In the other limit, if its carbon can also become graphite with no barrier, which may be too easy, the precursor alone still stops up to 650 °C in rev-vdW-DF2. Other residues, or fragments that don't reach bare C, can still shut the face, so that is no sign of stability either."}, {"member": "Mo(N(CH3)2)4", "note": "None up to 923 K in RPBE. Perhaps lower in rev-vdW-DF2, r²SCAN+rVV10 and optB88-vdW. Any metal from the precursor by itself grows at this compound face's rates, though it would soon cover the face, so such growth may be false. The precursor's carbon has no sink in the model's main runs, so any that stays shuts the face, and limits the growth by assumption. A lack of deposition by the precursor alone, or a window's upper end, is therefore no sign that it's stable. In the other limit, if its carbon can also become graphite with no barrier, which may be too easy, the precursor alone first goes on depositing at 100 °C in rev-vdW-DF2. Only bare C atoms and chains become graphite, so any other fragments can jam the face, and delay that by over 100 K.", "rev-vdW-DF2": 323.0, "r²SCAN+rVV10": 323.0, "optB88-vdW": 323.0}, {"member": "MoH2Cp2", "note": "Perhaps lower in rev-vdW-DF2, r²SCAN+rVV10 and optB88-vdW. Any metal from the precursor by itself grows at this compound face's rates, though it would soon cover the face, so such growth may be false. The precursor's carbon has no sink in the model's main runs, so any that stays shuts the face, and limits the growth by assumption. A lack of deposition by the precursor alone, or a window's upper end, is therefore no sign that it's stable. In the other limit, if its carbon can also become graphite with no barrier, which may be too easy, the precursor alone first goes on depositing at 500 °C in rev-vdW-DF2. Only bare C atoms and chains become graphite, so any other fragments can jam the face, and delay that by over 100 K.", "rev-vdW-DF2": 323.0, "r²SCAN+rVV10": 323.0, "optB88-vdW": 323.0, "RPBE": 923.0}], "agreement": {"margin": 25.0, "all methods but RPBE": {"on_each_member's_sign": {"agree": 4, "disagree": 0}, "on_each_pair's_order": {"agree": 0, "disagree": 0, "too_close_to_tell": 6}}, "all methods": {"on_each_member's_sign": {"agree": 4, "disagree": 0}, "on_each_pair's_order": {"agree": 0, "disagree": 0, "too_close_to_tell": 6}}, "r²SCAN+rVV10 against rev-vdW-DF2": {"on_each_member's_sign": {"agree": 4, "disagree": 0}, "on_each_pair's_order": {"agree": 0, "disagree": 0, "too_close_to_tell": 6}, "mean_difference": 6.25, "mean_absolute_difference_as_percent_of_the_mean_size": 1.9, "mean_absolute_difference_in_changes_between_members_as_percent_of_their_mean_size": null}, "optB88-vdW against rev-vdW-DF2": {"on_each_member's_sign": {"agree": 4, "disagree": 0}, "on_each_pair's_order": {"agree": 0, "disagree": 0, "too_close_to_tell": 6}, "mean_difference": 6.25, "mean_absolute_difference_as_percent_of_the_mean_size": 1.9, "mean_absolute_difference_in_changes_between_members_as_percent_of_their_mean_size": null}}}, {"quantity": "the lowest temperature at which the precursor by itself goes on depositing if its carbon can also become graphite with no barrier, in K", "methods_and_checks": ["Our own mean-field simulations of thermal ALD on one face of the film, every 25 °C from 50 to 650 °C, with rate constants from plane-wave DFT: rev-vdW-DF2's structures and vibrations, and each functional's single points. Doses are 10 Pa of the precursor for 2 s and 100 Pa of each co-reactant for 10 s. optB88-vdW is close kin to rev-vdW-DF2, and RPBE has no dispersion, which can give a molecule a false barrier to landing. The model has only the film's own surface and buries free carbon only where a quantity says so, so it can miss the decomposition that ends a real window. It assumes that by-products never return, so that an uphill cycle can run, that a dose of Si or B limits itself, and that just one layer of a compound film can react in a cycle, and mixes freely. It also assumes that H and a co-reactant's own species don't crowd the precursor's, though in DFT's layers they do. Many windows rest on that, so a note gives rev-vdW-DF2's value with shared crowding where it differs. Each cycle has its own list of steps, whose choice can change a carbon-bearing precursor's growth hundreds of times, and decide whether there is any. A full layer can jam, since a step's products need their whole size in it, which can give a false lack of growth. Growth can be very sensitive to those sizes: making one residue 7% smaller cut one cycle's a hundredfold, and giving fragments that differ only in H their own sizes, in place of one, moved some onsets by over 200 K, in several functionals alike. Growth counts as the film's where it's near its composition, the precursor doesn't go on depositing with its residues, and no one foreign solid stays favoured, with over one atom a nm² of its foreign elements on the face, through all the doses (in unlimited growth, the precursor's) of the last cycle, or of most of the last ones where they swing. One usually is after some dose, so a real film may be impure. Growth doesn't count as self-limited where a longer dose of the precursor, or of a co-reactant with Al or Zn, was found to raise the deposit steeply, to several layers. All four functionals put every checked deposition from a halide, a carbonyl or RuO4 too far uphill, by about half of its enthalpy's mean size, so a lack of growth, or etching, may be false even where they agree. This model missed our pass mark against published processes (70% of each outcome right, and temperatures within 50 K, better than guessing their median and 75% in order). So did an earlier version, whose cases guided its changes. It ran at its own doses, on flat faces, and is fitted to no case, but wasn't built blind to any. Growth counted, self-limited or not, at any temperature that the paper tried, unless one foreign solid stayed favoured. The figures are rev-vdW-DF2's. Its new cases are too few for a pass. Of 6 processes that grew the metal, it grew it in 3, but all of those are just old cases with one more dose. In 6 that grew an oxide or a nitride, it grew no metal, but nothing else either. For 7 precursors, its temperatures of decomposition were a mean 219 K from the published ones (42% of the absolute temperature; +162 K with its sign), or 120 K (23%; +40 K) if their carbon can become graphite, against 85 K for guessing their median. Many of the published ones are only upper bounds, and one is disputed. On the old cases, which are no test of the changes, it grew the metal in 19 of the 24 that did (RPBE in 4, and rev-vdW-DF2 in 2 if every adsorbate crowds every other), and wrongly in 3 of the 11 that didn't. It was off by 78 K (16%; +58 K) in 18 lowest reported temperatures of growth, against 47 K for guessing, and by 267 K (50%; +255 K) in 8 of decomposition, or 126 K (24%; +37 K) with graphite, against 86 K. Temperatures outside 50 to 650 °C count as those ends, and without graphite 9 of the 15 precursors didn't decompose below 650 °C. Most of the processes that grew the metal burn the ligands of Ru, Rh or Ir, and none confirms the model's growth from a chloride, or of a silicide or an aluminide. The model also missed our pass mark on published processes for Co, Cu, Ni, Pt, W and four nitrides, with no silicide or aluminide among them. They were listed beforehand, but the model was then changed after runs on closely related cycles, and a few weren't calculated. In rev-vdW-DF2 it grew the metal in 13 of 15 that did (7 if every adsorbate crowds every other, and 4 in RPBE), though two of those were only a Cu precursor's own decomposition. The count stayed at 13 until more of nitrogen's steps were added, which made it 14, but that came after these results had been seen, so the gain is no test. It grew the metal in just 2 of 12 more that had been set aside as poorer tests. It grew a conducting nitride in 2 of 10 that did, and only from 450 °C. Of 28 that gave an oxide, another nitride or nothing, it wrongly grew the conductor in 11 (4 with that crowding), and nothing in 14. With O₂ or O₃ as the only co-reactant, all 12 processes of Co, Cu, Ni and W really gave oxides, but it gave the metal in 7. It was off by a mean 122 K (23% of the absolute temperature; +89 K with its sign) in 11 lowest reported temperatures of growth, most of all on the nitrides, against 79 K for guessing their median. In 11 temperatures of decomposition, many only bounds and none on Cu or Ni, it was off by 264 K (51%; +264 K), or 135 K (26%; +84 K) with graphite, against 66 K. Those figures count as 650 °C the 2 that didn't grow below that, and the 7 that didn't decompose (1 with graphite)."], "members": [{"member": "Mo((CH3)3CN)2(N(CH3)2)2", "note": "No temperature can be given in RPBE. Any metal from the precursor by itself grows at this compound face's rates, though it would soon cover the face, so such growth may be false. The precursor's carbon has no sink in the model's main runs, so any that stays shuts the face, and limits the growth by assumption. A lack of deposition by the precursor alone, or a window's upper end, is therefore no sign that it's stable. In the other limit, if its carbon can also become graphite with no barrier, which may be too easy, the precursor alone first goes on depositing at 250 °C in rev-vdW-DF2. Only bare C atoms and chains become graphite, so any other fragments can jam the face, and delay that by over 100 K. Near or below the simulated amounts of N*, DFT's layers rebuild the face or react, so their saturation is unsure, and a real face may go on reacting.", "rev-vdW-DF2": 523.0, "r²SCAN+rVV10": 623.0, "optB88-vdW": 573.0}, {"member": "Mo(C6H6)2", "note": "No temperature can be given in RPBE. The precursor's carbon has no sink in the model's main runs, so any that stays shuts the face, and limits the growth by assumption. A lack of deposition by the precursor alone, or a window's upper end, is therefore no sign that it's stable. In the other limit, if its carbon can also become graphite with no barrier, which may be too easy, the precursor alone first goes on depositing at 300 °C in rev-vdW-DF2. Only bare C atoms and chains become graphite, so any other fragments can jam the face, and delay that by over 100 K.", "rev-vdW-DF2": 573.0, "r²SCAN+rVV10": 598.0, "optB88-vdW": 598.0}, {"member": "Mo(CO)6", "note": "No temperature can be given in rev-vdW-DF2, r²SCAN+rVV10 and RPBE. Any metal from the precursor by itself grows at this compound face's rates, though it would soon cover the face, so such growth may be false. The precursor's carbon has no sink in the model's main runs, so any that stays shuts the face, and limits the growth by assumption. A lack of deposition by the precursor alone, or a window's upper end, is therefore no sign that it's stable. In the other limit, if its carbon can also become graphite with no barrier, which may be too easy, the precursor alone still stops up to 650 °C in rev-vdW-DF2. Other residues, or fragments that don't reach bare C, can still shut the face, so that is no sign of stability either.", "optB88-vdW": 873.0}, {"member": "Mo(N(CH3)2)4", "note": "No temperature can be given in RPBE. With shared crowding, 423 K. Any metal from the precursor by itself grows at this compound face's rates, though it would soon cover the face, so such growth may be false. The precursor's carbon has no sink in the model's main runs, so any that stays shuts the face, and limits the growth by assumption. A lack of deposition by the precursor alone, or a window's upper end, is therefore no sign that it's stable. In the other limit, if its carbon can also become graphite with no barrier, which may be too easy, the precursor alone first goes on depositing at 100 °C in rev-vdW-DF2. Only bare C atoms and chains become graphite, so any other fragments can jam the face, and delay that by over 100 K.", "rev-vdW-DF2": 373.0, "r²SCAN+rVV10": 448.0, "optB88-vdW": 373.0}, {"member": "MoH2Cp2", "note": "Any metal from the precursor by itself grows at this compound face's rates, though it would soon cover the face, so such growth may be false. The precursor's carbon has no sink in the model's main runs, so any that stays shuts the face, and limits the growth by assumption. A lack of deposition by the precursor alone, or a window's upper end, is therefore no sign that it's stable. In the other limit, if its carbon can also become graphite with no barrier, which may be too easy, the precursor alone first goes on depositing at 500 °C in rev-vdW-DF2. Only bare C atoms and chains become graphite, so any other fragments can jam the face, and delay that by over 100 K.", "rev-vdW-DF2": 773.0, "r²SCAN+rVV10": 848.0, "optB88-vdW": 748.0, "RPBE": 923.0}], "agreement": {"margin": 25.0, "all methods but RPBE": {"on_each_member's_sign": {"agree": 4, "disagree": 0}, "on_each_pair's_order": {"agree": 5, "disagree": 0, "too_close_to_tell": 1}}, "all methods": {"on_each_member's_sign": {"agree": 4, "disagree": 0}, "on_each_pair's_order": {"agree": 5, "disagree": 0, "too_close_to_tell": 1}}, "rev-vdW-DF2 against optB88-vdW": {"on_each_member's_sign": {"agree": 4, "disagree": 0}, "on_each_pair's_order": {"agree": 5, "disagree": 0, "too_close_to_tell": 1}, "mean_difference": -12.5, "mean_absolute_difference_as_percent_of_the_mean_size": 4.4, "mean_absolute_difference_in_changes_between_members_as_percent_of_their_mean_size": 21.7}, "r²SCAN+rVV10 against optB88-vdW": {"on_each_member's_sign": {"agree": 4, "disagree": 0}, "on_each_pair's_order": {"agree": 5, "disagree": 0, "too_close_to_tell": 1}, "mean_difference": 56.2, "mean_absolute_difference_as_percent_of_the_mean_size": 9.8, "mean_absolute_difference_in_changes_between_members_as_percent_of_their_mean_size": 28.3}}}, {"quantity": "the width of the film's window of self-limited growth up to 400 °C, in K (25 for each temperature in it)", "methods_and_checks": ["Our own mean-field simulations of thermal ALD on one face of the film, every 25 °C from 50 to 650 °C, with rate constants from plane-wave DFT: rev-vdW-DF2's structures and vibrations, and each functional's single points. Doses are 10 Pa of the precursor for 2 s and 100 Pa of each co-reactant for 10 s. optB88-vdW is close kin to rev-vdW-DF2, and RPBE has no dispersion, which can give a molecule a false barrier to landing. The model has only the film's own surface and buries free carbon only where a quantity says so, so it can miss the decomposition that ends a real window. It assumes that by-products never return, so that an uphill cycle can run, that a dose of Si or B limits itself, and that just one layer of a compound film can react in a cycle, and mixes freely. It also assumes that H and a co-reactant's own species don't crowd the precursor's, though in DFT's layers they do. Many windows rest on that, so a note gives rev-vdW-DF2's value with shared crowding where it differs. Each cycle has its own list of steps, whose choice can change a carbon-bearing precursor's growth hundreds of times, and decide whether there is any. A full layer can jam, since a step's products need their whole size in it, which can give a false lack of growth. Growth can be very sensitive to those sizes: making one residue 7% smaller cut one cycle's a hundredfold, and giving fragments that differ only in H their own sizes, in place of one, moved some onsets by over 200 K, in several functionals alike. Growth counts as the film's where it's near its composition, the precursor doesn't go on depositing with its residues, and no one foreign solid stays favoured, with over one atom a nm² of its foreign elements on the face, through all the doses (in unlimited growth, the precursor's) of the last cycle, or of most of the last ones where they swing. One usually is after some dose, so a real film may be impure. Growth doesn't count as self-limited where a longer dose of the precursor, or of a co-reactant with Al or Zn, was found to raise the deposit steeply, to several layers. All four functionals put every checked deposition from a halide, a carbonyl or RuO4 too far uphill, by about half of its enthalpy's mean size, so a lack of growth, or etching, may be false even where they agree. This model missed our pass mark against published processes (70% of each outcome right, and temperatures within 50 K, better than guessing their median and 75% in order). So did an earlier version, whose cases guided its changes. It ran at its own doses, on flat faces, and is fitted to no case, but wasn't built blind to any. Growth counted, self-limited or not, at any temperature that the paper tried, unless one foreign solid stayed favoured. The figures are rev-vdW-DF2's. Its new cases are too few for a pass. Of 6 processes that grew the metal, it grew it in 3, but all of those are just old cases with one more dose. In 6 that grew an oxide or a nitride, it grew no metal, but nothing else either. For 7 precursors, its temperatures of decomposition were a mean 219 K from the published ones (42% of the absolute temperature; +162 K with its sign), or 120 K (23%; +40 K) if their carbon can become graphite, against 85 K for guessing their median. Many of the published ones are only upper bounds, and one is disputed. On the old cases, which are no test of the changes, it grew the metal in 19 of the 24 that did (RPBE in 4, and rev-vdW-DF2 in 2 if every adsorbate crowds every other), and wrongly in 3 of the 11 that didn't. It was off by 78 K (16%; +58 K) in 18 lowest reported temperatures of growth, against 47 K for guessing, and by 267 K (50%; +255 K) in 8 of decomposition, or 126 K (24%; +37 K) with graphite, against 86 K. Temperatures outside 50 to 650 °C count as those ends, and without graphite 9 of the 15 precursors didn't decompose below 650 °C. Most of the processes that grew the metal burn the ligands of Ru, Rh or Ir, and none confirms the model's growth from a chloride, or of a silicide or an aluminide. The model also missed our pass mark on published processes for Co, Cu, Ni, Pt, W and four nitrides, with no silicide or aluminide among them. They were listed beforehand, but the model was then changed after runs on closely related cycles, and a few weren't calculated. In rev-vdW-DF2 it grew the metal in 13 of 15 that did (7 if every adsorbate crowds every other, and 4 in RPBE), though two of those were only a Cu precursor's own decomposition. The count stayed at 13 until more of nitrogen's steps were added, which made it 14, but that came after these results had been seen, so the gain is no test. It grew the metal in just 2 of 12 more that had been set aside as poorer tests. It grew a conducting nitride in 2 of 10 that did, and only from 450 °C. Of 28 that gave an oxide, another nitride or nothing, it wrongly grew the conductor in 11 (4 with that crowding), and nothing in 14. With O₂ or O₃ as the only co-reactant, all 12 processes of Co, Cu, Ni and W really gave oxides, but it gave the metal in 7. It was off by a mean 122 K (23% of the absolute temperature; +89 K with its sign) in 11 lowest reported temperatures of growth, most of all on the nitrides, against 79 K for guessing their median. In 11 temperatures of decomposition, many only bounds and none on Cu or Ni, it was off by 264 K (51%; +264 K), or 135 K (26%; +84 K) with graphite, against 66 K. Those figures count as 650 °C the 2 that didn't grow below that, and the 7 that didn't decompose (1 with graphite)."], "members": [{"member": "Mo((CH3)3CN)2(N(CH3)2)2", "note": "Any metal from the precursor by itself grows at this compound face's rates, though it would soon cover the face, so such growth may be false. The precursor's carbon has no sink in the model's main runs, so any that stays shuts the face, and limits the growth by assumption. A lack of deposition by the precursor alone, or a window's upper end, is therefore no sign that it's stable. In the other limit, if its carbon can also become graphite with no barrier, which may be too easy, the precursor alone first goes on depositing at 250 °C in rev-vdW-DF2. Only bare C atoms and chains become graphite, so any other fragments can jam the face, and delay that by over 100 K. Near or below the simulated amounts of N*, DFT's layers rebuild the face or react, so their saturation is unsure, and a real face may go on reacting.", "rev-vdW-DF2": 0.0, "r²SCAN+rVV10": 0.0, "optB88-vdW": 0.0, "RPBE": 0.0}, {"member": "Mo(C6H6)2", "note": "The precursor's carbon has no sink in the model's main runs, so any that stays shuts the face, and limits the growth by assumption. A lack of deposition by the precursor alone, or a window's upper end, is therefore no sign that it's stable. In the other limit, if its carbon can also become graphite with no barrier, which may be too easy, the precursor alone first goes on depositing at 300 °C in rev-vdW-DF2. Only bare C atoms and chains become graphite, so any other fragments can jam the face, and delay that by over 100 K. ", "rev-vdW-DF2": 0.0, "r²SCAN+rVV10": 0.0, "optB88-vdW": 0.0, "RPBE": 0.0}, {"member": "Mo(CO)6", "note": "Any metal from the precursor by itself grows at this compound face's rates, though it would soon cover the face, so such growth may be false. The precursor's carbon has no sink in the model's main runs, so any that stays shuts the face, and limits the growth by assumption. A lack of deposition by the precursor alone, or a window's upper end, is therefore no sign that it's stable. In the other limit, if its carbon can also become graphite with no barrier, which may be too easy, the precursor alone still stops up to 650 °C in rev-vdW-DF2. Other residues, or fragments that don't reach bare C, can still shut the face, so that is no sign of stability either.", "rev-vdW-DF2": 0.0, "r²SCAN+rVV10": 0.0, "optB88-vdW": 0.0, "RPBE": 0.0}, {"member": "Mo(N(CH3)2)4", "note": "Any metal from the precursor by itself grows at this compound face's rates, though it would soon cover the face, so such growth may be false. The precursor's carbon has no sink in the model's main runs, so any that stays shuts the face, and limits the growth by assumption. A lack of deposition by the precursor alone, or a window's upper end, is therefore no sign that it's stable. In the other limit, if its carbon can also become graphite with no barrier, which may be too easy, the precursor alone first goes on depositing at 100 °C in rev-vdW-DF2. Only bare C atoms and chains become graphite, so any other fragments can jam the face, and delay that by over 100 K.", "rev-vdW-DF2": 0.0, "r²SCAN+rVV10": 0.0, "optB88-vdW": 0.0, "RPBE": 0.0}, {"member": "Mo(PF3)6", "rev-vdW-DF2": 0.0, "r²SCAN+rVV10": 0.0, "optB88-vdW": 0.0, "RPBE": 0.0}, {"member": "MoBr4", "note": "Any metal from the precursor by itself grows at this compound face's rates, though it would soon cover the face, so such growth may be false. MoBr3 leaves as fast as its vapour pressure in the model allows at 400 °C in r²SCAN+rVV10. That rate is an upper bound, and the pressure can be several powers of ten off, so any etching, onset or end of growth there is unsure. In rev-vdW-DF2 at 225 to 400 °C a dose converts or removes nearly all of the main solid in the one layer within reach, so with a deeper reach it might go on.", "rev-vdW-DF2": 0.0, "r²SCAN+rVV10": 0.0, "optB88-vdW": 0.0, "RPBE": 0.0}, {"member": "MoCl4", "note": "In rev-vdW-DF2 at 175 to 400 °C a dose converts or removes nearly all of the main solid in the one layer within reach, so with a deeper reach it might go on.", "rev-vdW-DF2": 0.0, "r²SCAN+rVV10": 0.0, "optB88-vdW": 0.0, "RPBE": 0.0}, {"member": "MoCl5", "note": "MoCl4 leaves as fast as its vapour pressure in the model allows at 75 °C in optB88-vdW. That rate is an upper bound, and the pressure can be several powers of ten off, so any etching, onset or end of growth there is unsure. In rev-vdW-DF2 at 50 to 400 °C a dose converts or removes nearly all of the main solid in the one layer within reach, so with a deeper reach it might go on.", "rev-vdW-DF2": 0.0, "r²SCAN+rVV10": 0.0, "optB88-vdW": 0.0, "RPBE": 0.0}, {"member": "MoF5", "note": "MoF4 leaves as fast as its vapour pressure in the model allows at 100 °C in rev-vdW-DF2; 200 to 250 °C in r²SCAN+rVV10; 150 to 200 °C in optB88-vdW. That rate is an upper bound, and the pressure can be several powers of ten off, so any etching, onset or end of growth there is unsure. In rev-vdW-DF2 at 175 to 400 °C a dose converts or removes nearly all of the main solid in the one layer within reach, so with a deeper reach it might go on. Near or below the simulated amounts of F*, DFT's layers rebuild the face or react, so their saturation is unsure, and a real face may go on reacting.", "rev-vdW-DF2": 0.0, "r²SCAN+rVV10": 0.0, "optB88-vdW": 0.0, "RPBE": 0.0}, {"member": "MoF6", "note": "MoF4 leaves as fast as its vapour pressure in the model allows at 225 °C in r²SCAN+rVV10. That rate is an upper bound, and the pressure can be several powers of ten off, so any etching, onset or end of growth there is unsure. In rev-vdW-DF2 at 175 to 400 °C a dose converts or removes nearly all of the main solid in the one layer within reach, so with a deeper reach it might go on. Near or below the simulated amounts of F*, DFT's layers rebuild the face or react, so their saturation is unsure, and a real face may go on reacting.", "rev-vdW-DF2": 0.0, "r²SCAN+rVV10": 0.0, "optB88-vdW": 0.0, "RPBE": 0.0}, {"member": "MoH2Cp2", "note": "Any metal from the precursor by itself grows at this compound face's rates, though it would soon cover the face, so such growth may be false. The precursor's carbon has no sink in the model's main runs, so any that stays shuts the face, and limits the growth by assumption. A lack of deposition by the precursor alone, or a window's upper end, is therefore no sign that it's stable. In the other limit, if its carbon can also become graphite with no barrier, which may be too easy, the precursor alone first goes on depositing at 500 °C in rev-vdW-DF2. Only bare C atoms and chains become graphite, so any other fragments can jam the face, and delay that by over 100 K.", "rev-vdW-DF2": 0.0, "r²SCAN+rVV10": 0.0, "optB88-vdW": 0.0, "RPBE": 0.0}, {"member": "MoI4", "note": "Any metal from the precursor by itself grows at this compound face's rates, though it would soon cover the face, so such growth may be false. MoI3 leaves as fast as its vapour pressure in the model allows at 425 to 450 °C in r²SCAN+rVV10. That rate is an upper bound, and the pressure can be several powers of ten off, so any etching, onset or end of growth there is unsure. In rev-vdW-DF2 MoI4's dose is over 10,000 times its vapour pressure at 50 to 75 °C, so it would probably just condense there. The model doesn't let it, so any growth there may be false. In rev-vdW-DF2 at 150 to 275 °C a dose converts or removes nearly all of the main solid in the one layer within reach, so with a deeper reach it might go on.", "rev-vdW-DF2": 0.0, "r²SCAN+rVV10": 0.0, "optB88-vdW": 0.0, "RPBE": 0.0}, {"member": "MoO2Br2", "note": "SiO leaves as fast as its vapour pressure in the model allows at 550 to 650 °C in rev-vdW-DF2; 550 to 650 °C in optB88-vdW; 425 to 550 °C in RPBE. That rate is an upper bound, and the pressure can be several powers of ten off, so any etching, onset or end of growth there is unsure. Near or below the simulated amounts of O*, DFT's layers rebuild the face or react, so their saturation is unsure, and a real face may go on reacting.", "rev-vdW-DF2": 0.0, "r²SCAN+rVV10": 0.0, "optB88-vdW": 0.0, "RPBE": 0.0}, {"member": "MoO2Cl2", "note": "SiO leaves as fast as its vapour pressure in the model allows at 550 to 650 °C in rev-vdW-DF2; 550 to 650 °C in optB88-vdW; 425 to 550 °C in RPBE. That rate is an upper bound, and the pressure can be several powers of ten off, so any etching, onset or end of growth there is unsure. Near or below the simulated amounts of O*, DFT's layers rebuild the face or react, so their saturation is unsure, and a real face may go on reacting.", "rev-vdW-DF2": 0.0, "r²SCAN+rVV10": 0.0, "optB88-vdW": 0.0, "RPBE": 0.0}, {"member": "MoOCl4", "note": "MoCl4 or MoOCl3 or SiO leaves as fast as its vapour pressure in the model allows at 550 to 650 °C in rev-vdW-DF2; 50 and 550 to 650 °C in optB88-vdW; 425 to 500 °C in RPBE. That rate is an upper bound, and the pressure can be several powers of ten off, so any etching, onset or end of growth there is unsure. At 150 °C in RPBE the cycles don't settle, but swing, and their mean is given. Such swings need the model's uniform layer, and may not be real. Up to 400 °C the film is etched as MoOCl3 in only some functionals (125 to 400 °C in RPBE), so that may be their error. In rev-vdW-DF2 at 50 to 400 °C a dose converts or removes nearly all of the main solid in the one layer within reach, so with a deeper reach it might go on. Near or below the simulated amounts of O*, DFT's layers rebuild the face or react, so their saturation is unsure, and a real face may go on reacting.", "rev-vdW-DF2": 0.0, "r²SCAN+rVV10": 0.0, "optB88-vdW": 0.0, "RPBE": 0.0}], "agreement": {"margin": 25.0, "all methods but RPBE": {"on_each_member's_sign": {"agree": 0, "disagree": 0, "too_close_to_tell": 15}, "on_each_pair's_order": {"agree": 0, "disagree": 0, "too_close_to_tell": 105}}, "all methods": {"on_each_member's_sign": {"agree": 0, "disagree": 0, "too_close_to_tell": 15}, "on_each_pair's_order": {"agree": 0, "disagree": 0, "too_close_to_tell": 105}}, "r²SCAN+rVV10 against rev-vdW-DF2": {"on_each_member's_sign": {"agree": 0, "disagree": 0, "too_close_to_tell": 15}, "on_each_pair's_order": {"agree": 0, "disagree": 0, "too_close_to_tell": 105}, "mean_difference": 0.0, "mean_absolute_difference_as_percent_of_the_mean_size": null, "mean_absolute_difference_in_changes_between_members_as_percent_of_their_mean_size": null}, "optB88-vdW against rev-vdW-DF2": {"on_each_member's_sign": {"agree": 0, "disagree": 0, "too_close_to_tell": 15}, "on_each_pair's_order": {"agree": 0, "disagree": 0, "too_close_to_tell": 105}, "mean_difference": 0.0, "mean_absolute_difference_as_percent_of_the_mean_size": null, "mean_absolute_difference_in_changes_between_members_as_percent_of_their_mean_size": null}, "RPBE against rev-vdW-DF2": {"on_each_member's_sign": {"agree": 0, "disagree": 0, "too_close_to_tell": 15}, "on_each_pair's_order": {"agree": 0, "disagree": 0, "too_close_to_tell": 105}, "mean_difference": 0.0, "mean_absolute_difference_as_percent_of_the_mean_size": null, "mean_absolute_difference_in_changes_between_members_as_percent_of_their_mean_size": null}}}]}